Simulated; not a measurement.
{"formula": "Sc4PtCu3", "space_group": "R-3m", "property": "Bader charges", "method": {"name": "r²SCAN, with Bader's analysis of the density", "program": "our DFT code", "known_error": "In our tests on over 100 crystals, our DFT code's and VASP's mean charges of an element differed by 0.01 e in the median, and by about 0.3 e at most, in perchlorates, where our DFT code's match a calculation with all the electrons."}, "notes": ["Sites are numbered by element in the order of the structure's list, and are given only where an element's atoms differ by 0.05 e or more.", "A Bader charge is not an oxidation state: in a salt it's usually smaller, and in an alloy it also counts how the atoms share the space.", "Our own script averages the atoms' charges, and gives any maximum of the density on a bond between two like atoms of a non-metal or metalloid to those atoms.", "Electrons between the atoms, as in an electride, count as an atom's unless the density has a maximum there.", "The values leave out spin–orbit coupling."], "caution": "The crystal's structure or ground state is in some doubt; see the notes after the results.", "structure": {"cell": {"a": 4.587, "c": 22.551}, "sites": [["Sc", "6c", 0, 0, 0.1252], ["Sc", "6c", 0, 0, 0.3753], ["Pt", "3a", 0, 0, 0], ["Cu", "3b", 0, 0, 0.5], ["Cu", "6c", 0, 0, 0.2481]], "relaxed_in": "r²SCAN", "starting_structure": "a guess, made by putting other elements into another crystal's structure, and relaxing or resizing it with learned potentials"}, "values": {"mean_charges_e": {"Sc": 1.55, "Pt": -2.3, "Cu": -1.3}, "charges_of_unlike_sites_e": {"Sc1": 1.52, "Sc2": 1.57, "Cu1": -1.45, "Cu2": -1.22}, "mean_basin_volumes_Å3": {"Sc": 11.1, "Pt": 29.0, "Cu": 21.2}}, "ground_state": {"method": "r²SCAN", "program": "our DFT code", "energy_above_hull_meV_per_atom": 0, "magnetic_order": "none"}, "notes_on_the_results": {"notes": ["The remaining notes are on the crystal's structure and ground state.", "Learned potentials relaxed some other structures of this formula and put them higher, and DFT didn't calculate them, so one may still be lower."]}, "run_times": {"this_property": ["Our DFT code, r²SCAN single point with Bader charges (8 atoms, 864 k-points): 24 s on 4 vCPUs (AMD EPYC)."]}}